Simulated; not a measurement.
{"formula": "Sc10RuAl3", "space_group": "P6_3/mmc", "property": "magnetic ground state among collinear orders", "method": {"name": "r²SCAN", "program": "dft", "known_error": "On metals with no moment on V to Ni or in an f shell in our tests, it told rightly whether a magnet has a net moment or is an antiferromagnet in 4 of 7, gave moments to 7 of 18 that have no magnetic order, and made weak magnets' moments several times too large. Its competing phases and elements may have used any of our builds. Put on one zero, their energies agreed within 0.13 meV per atom in nine of ten, but about one magnetic run in fifty ended in another state."}, "values": {"magnetic_order": "none", "kind_of_order_is_decided_in_this_method": true, "net_moment_μB_per_formula_unit": 0.0}, "structure": {"cell": {"a": 8.895, "c": 8.924}, "sites": [["Sc", "2a", 0, 0, 0], ["Sc", "6h", 0.5398, 0.0796, 0.25], ["Sc", "12k", 0.2076, 0.4152, 0.0576], ["Ru", "2c", "1/3", "2/3", 0.25], ["Al", "6h", 0.8868, 0.7736, 0.25]], "relaxed_in": "r²SCAN", "starting_structure": "a guess, made by putting other elements into another crystal's structure, and relaxing or resizing it with learned potentials"}, "ground_state": {"method": "r²SCAN", "program": "dft", "energy_above_hull_meV_per_atom": 6}, "notes_on_the_results": {"notes": ["No lower state came from starting with parallel or opposed spins."]}}